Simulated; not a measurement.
{"property": "how strain changes a point defect's energies", "host": "zircon-type HfSiO4", "formula": "HfSiO4", "defect": "a vacancy of Si", "symbol": "v_Si", "method": "Plane-wave PAW DFT, in a supercell of 180 sites with one k-point away from Γ, Gaussian smearing of 0.01 eV and no symmetry, at 0 K and without vibrations, dispersion or spin–orbit coupling. Each charge starts from its own lowest site, structure and spin, which a search of many sites, rebonded shapes and random moves had found in r²SCAN and HSE06, without strain and with an older build. HSE06 relaxed the atoms to 0.005 eV/Å without strain, and to 0.01 at each strain of the series. DD-r²SCAN, r²SCAN and HSEsol each moved the atoms again, without strain. Each method has its own lattice and elastic constants, and its cutoff's middle is 510 eV in HSE06, 570 eV in DD-r²SCAN, 570 eV in r²SCAN and 570 eV in HSEsol. DD-r²SCAN is a dielectric-dependent global hybrid on r²SCAN, whose 26.9% of exact exchange is the inverse of r²SCAN's optical permittivity. Each relaxed cell was searched for lower electronic states, with an open shell's net spin held. A strained one starts from the unstrained structure and magnetic order, so another form may come lower under strain. Dipoles come from the stress less the perfect supercell's, averaged over the defect's own symmetry. Charged formation energies have Kumagai and Oba's correction, with r²SCAN's static permittivity and its slope in the strain. Their dipoles take the band edge's own slope, in place of the program's estimated offset.", "known_error": "Against measurements, and as a share of their mean size, HSE06 missed the volumes of 12 dopants in Si, Ge, GaAs and diamond by 20% on average, the pressure shifts of 16 levels in Si, Ge, GaAs and InP by 19%, and the traceless dipoles of 6 defects in Si and diamond by 26%, with every clear sign right. Most of those levels' shifts are largely the band's own. No other host was checked, and so no oxide or nitride.", "definitions": "Strain and stress are positive in tension. The conventional cell's a lies along x and its b in the plane of x and y, and tensors are listed as xx, yy, zz, yz, xz and xy. The elastic dipole is minus the formation energy's slope in the strain, with the atoms' chemical potentials fixed. The relaxation volume is that energy's slope in the pressure, where 1 Å³ is 6.24 meV/GPa. It's the crystal's change of volume at a fixed number of sites. An atom's listed neighbours are only its nearest, and may leave out bonds that are over about a tenth longer. So these volumes and the series leave out the new site that a vacancy's atom may take elsewhere, which its formation volume and enthalpy would include. A charged defect's values depend on where its electrons go, and have the Fermi level tied to the valence band's top unless they name the conduction band. Where a strain splits either edge, dipoles and slopes take its mean, while the series takes the highest valence state and the lowest conduction one. Under biaxial strain the crystal is a film on the named plane with a free face, and under uniaxial stress a bar along the named direction with free sides, both by linear elasticity. Slopes are for the printed orientation under each equivalent plane or direction. The series takes at each sign the one that lowers the energy most, as if the defect could turn. Each charge is oriented and turned by itself, so the difference of two charges' printed slopes needn't be a level's. The values hold only for the printed form and its copies under the host's symmetry. Any form on an unlike site or along an unlike bond wasn't strained, though it can lie close in energy and have slopes of the other sign.", "notes": ["At the charge 0: The search met a lower arrangement of the same atoms, as another defect or with the host rebuilt, so this one is only metastable.", "At the charge -4: The search had doubts of its own about this state, such as a rearranged host or a poor fit to a point charge.", "By the search it can also take the charge +2, at which it wasn't strained.", "All the methods share a supercell and k-point that needn't have the host's symmetry. Where an unpaired electron has nearly equal orbitals to choose from, that can pick one or turn the dipole.", "r²SCAN has no value for the charge 0, since an atom moved 0.38 Å from HSE06's structure.", "In HSE06 the correction for the charge's images gives +4 Å³ of the relaxation volume of the charge -4, which is less sure for that."], "host_crystal": {"space_group": "I4_1/amd", "a_b_c_Å": {"HSE06": [6.591, 6.591, 5.958], "DD-r²SCAN": [6.552, 6.552, 5.937], "r²SCAN": [6.581, 6.581, 5.971], "HSEsol": [6.547, 6.547, 5.927]}, "volume_per_atom_Å3": {"HSE06": 10.78, "DD-r²SCAN": 10.62, "r²SCAN": 10.78, "HSEsol": 10.58}, "bulk_modulus_GPa": {"HSE06": 231, "DD-r²SCAN": 248, "r²SCAN": 235, "HSEsol": 244}, "elastic_constants_in_HSE06_GPa": {"C11": 438, "C12": 66, "C13": 155, "C33": 507, "C44": 116, "C66": 53}, "band_gap_eV": {"HSE06": 7.24, "DD-r²SCAN": 8.67, "r²SCAN": 5.99, "HSEsol": 7.25}, "gap_under_pressure_meV_per_GPa": {"HSE06": 24.6, "DD-r²SCAN": 24.3, "r²SCAN": 24.8, "HSEsol": 22.5}, "dipole_to_add_per_unit_charge_for_the_conduction_band_in_HSE06_eV": [5.8, 5.8, 5.3, 0.0, 0.0, 0.0]}, "states": [{"charge": 0, "net_spin_μB": 2, "structure_in_HSE06": {"point_group_within_0.04_Å": "1", "in_words": "One O lies between the sites, with 1 O at 1.19 Å. A site of Si, which in the perfect crystal has 4 neighbours at a mean 1.62 Å, is empty, with 1 O at 1.40 Å and 2 O at 1.79 to 1.82 Å from its middle. A site of O, which in the perfect crystal has 3 neighbours at a mean 2.00 Å, is empty, with 2 Hf at 2.31 to 2.39 Å from its middle. The host's other largest moves are O by 0.36 Å. The largest moments, in μB, are 1.03 on O and 0.77 on O.", "nearest_atoms_Å": ["O 0.44 0.10 -0.27", "O 0.96 -0.52 -1.15", "O -0.25 -1.87 0.92", "O -1.48 -0.65 -1.72", "Hf -0.22 2.83 1.08", "Hf -0.22 -0.85 2.61"]}, "Bader_charges_and_volumes_in_HSE06": "O +0.07 e and 10.9 Å³; the perfect host's Hf +2.85 e and 9.4 Å³; the perfect host's O -1.54 e and 13.1 Å³; the perfect host's Si +3.30 e and 2.8 Å³", "elastic_dipole_eV": {"HSE06": [8.0, 6.0, 5.2, -5.2, 5.8, 0.6], "DD-r²SCAN": [7.8, 5.6, 4.2, -5.5, 6.0, 0.6], "HSEsol": [6.7, 4.7, 3.9, -5.1, 5.6, 0.5]}, "relaxation_volume_Å3": {"HSE06": 4.6, "DD-r²SCAN": 4.0, "HSEsol": 3.5}, "slopes_of_the_formation_energy": {"meV_per_%_of_biaxial_strain": {"(0 0 1)": {"HSE06": -109, "DD-r²SCAN": -108, "HSEsol": -89}}, "meV_per_%_of_strain_under_uniaxial_stress": {"[1 0 0]": {"HSE06": -62, "DD-r²SCAN": -62, "HSEsol": -53}, "[0 1 0]": {"HSE06": -42, "DD-r²SCAN": -40, "HSEsol": -32}}}}, {"charge": -1, "net_spin_μB": 1, "structure_in_HSE06": {"point_group_within_0.04_Å": "1", "in_words": "One O lies between the sites, with 1 O at 1.30 Å. A site of Si, which in the perfect crystal has 4 neighbours at a mean 1.62 Å, is empty, with 1 O at 1.63 Å and 2 O at 1.79 to 1.80 Å from its middle. A site of O, which in the perfect crystal has 3 neighbours at a mean 2.00 Å, is empty, with 2 Hf at 2.27 to 2.36 Å from its middle. The largest moments, in μB, are 0.63 on O and 0.27 on O.", "nearest_atoms_Å": ["O 0.56 0.11 -0.30", "O 0.97 -0.42 -1.41", "O -0.29 -1.89 0.92", "O -1.57 -0.67 -1.64", "Hf -0.27 2.79 1.08", "Hf -0.27 -0.85 2.58"]}, "Bader_charges_and_volumes_in_HSE06": "O -0.23 e and 12.2 Å³", "elastic_dipole_eV": {"HSE06": [6.2, 8.0, 4.2, -6.5, 4.2, 0.9], "DD-r²SCAN": [5.7, 7.4, 3.1, -6.8, 4.4, 0.9], "r²SCAN": [5.4, 6.5, 2.5, -6.5, 4.2, 0.9], "HSEsol": [4.9, 6.6, 2.5, -6.7, 4.2, 0.9]}, "relaxation_volume_Å3": {"HSE06": 4.5, "DD-r²SCAN": 3.7, "r²SCAN": 3.5, "HSEsol": 3.3}, "relaxation_volume_with_the_Fermi_level_at_the_conduction_band_Å3": {"HSE06": 0.5, "DD-r²SCAN": -0.2, "r²SCAN": -0.5, "HSEsol": -0.3}, "slopes_of_the_formation_energy": {"meV_per_%_of_biaxial_strain": {"(0 0 1)": {"HSE06": -116, "DD-r²SCAN": -112, "r²SCAN": -103, "HSEsol": -100}}, "meV_per_%_of_strain_under_uniaxial_stress": {"[1 0 0]": {"HSE06": -46, "DD-r²SCAN": -44, "r²SCAN": -43, "HSEsol": -38}, "[0 1 0]": {"HSE06": -64, "DD-r²SCAN": -62, "r²SCAN": -55, "HSEsol": -56}}}}, {"charge": -4, "net_spin_μB": 0, "structure_in_HSE06": {"point_group_within_0.1_Å": "2/m", "in_words": "One Si lies between the sites, with 6 O at 1.79 to 1.80 Å. A site of Si, which in the perfect crystal has 4 neighbours at a mean 1.62 Å, is empty, with 4 O at 1.62 to 1.73 Å from its middle. A second has the same distances. The host's other largest moves are O by 0.40 Å, O by 0.40 Å, O by 0.39 Å and O by 0.39 Å.", "nearest_atoms_Å": ["Si 0.00 0.00 0.00", "O 0.00 0.38 -1.75", "O 0.00 -0.38 1.75", "O 1.21 1.26 0.43", "O 1.21 -1.26 -0.43", "O -1.21 1.26 0.43", "O -1.21 -1.26 -0.43", "O 0.00 2.96 -1.88", "O 0.00 -2.96 1.88"]}, "Bader_charges_and_volumes_in_HSE06": "Si +3.31 e and 2.6 Å³", "elastic_dipole_eV": {"HSE06": [6.2, 8.1, 22.2, -1.6, 0.0, 0.0], "DD-r²SCAN": [5.8, 7.3, 21.4, -1.5, 0.0, 0.0], "r²SCAN": [6.0, 7.1, 20.9, -1.3, 0.0, 0.0], "HSEsol": [5.4, 6.5, 20.1, -1.4, 0.0, 0.0]}, "relaxation_volume_Å3": {"HSE06": 7.2, "DD-r²SCAN": 6.4, "r²SCAN": 6.7, "HSEsol": 6.0}, "relaxation_volume_with_the_Fermi_level_at_the_conduction_band_Å3": {"HSE06": -8.6, "DD-r²SCAN": -9.1, "r²SCAN": -9.2, "HSEsol": -8.4}, "slopes_of_the_formation_energy": {"meV_per_%_of_biaxial_strain": {"(0 0 1)": {"HSE06": -7, "DD-r²SCAN": -1, "r²SCAN": -1, "HSEsol": 4}}, "meV_per_%_of_strain_under_uniaxial_stress": {"[1 0 0]": {"HSE06": 7, "DD-r²SCAN": 8, "r²SCAN": 5, "HSEsol": 8}, "[0 1 0]": {"HSE06": -13, "DD-r²SCAN": -9, "r²SCAN": -6, "HSEsol": -4}}}}], "levels": [{"transition": "(0/-1)", "above_the_valence_band_eV": {"HSE06": 2.3, "DD-r²SCAN": 3.01, "HSEsol": 2.32}, "growth_of_its_distance_from_the_valence_band_meV_per_GPa": {"HSE06": -1, "DD-r²SCAN": -2, "HSEsol": -1}, "growth_of_its_distance_from_the_conduction_band_meV_per_GPa": {"HSE06": 25, "DD-r²SCAN": 26, "HSEsol": 24}}, {"transition": "(-1/-4)", "above_the_valence_band_eV": {"HSE06": 3.09, "DD-r²SCAN": 3.83, "r²SCAN": 2.18, "HSEsol": 3.11}, "growth_of_its_distance_from_the_valence_band_meV_per_GPa": {"HSE06": 6, "DD-r²SCAN": 6, "r²SCAN": 7, "HSEsol": 6}, "growth_of_its_distance_from_the_conduction_band_meV_per_GPa": {"HSE06": 19, "DD-r²SCAN": 19, "r²SCAN": 18, "HSEsol": 17}}], "agreement_of_the_methods": "Each of the defect's volumes and slopes has 3 to 4 methods. Of the 14 that aren't close to zero, they agree on every sign, and their range is a median 16% of the largest size. They agree on the order of the charges' volumes.", "series_in_HSE06": {"hydrostatic_pressure": {"volume_change_%": [-1.5, 0.0, 1.5], "pressure_GPa": [3.61, 0.0, -3.33], "band_gap_eV": [7.323, 7.238, 7.152], "charge_0": {"change_in_formation_energy_meV": [85, 0, -114], "mean_distance_from_an_empty_site_of_Si_to_its_neighbours_less_any_that_has_left_its_site_Å": [1.647, 1.67, 1.693]}, "charge_-1": {"change_in_formation_energy_meV": [79, 0, -112], "mean_distance_from_an_empty_site_of_Si_to_its_neighbours_less_any_that_has_left_its_site_Å": [1.716, 1.743, 1.771]}, "charge_-4": {"change_in_formation_energy_meV": [140, 0, -179], "mean_distance_from_an_empty_site_of_Si_to_its_neighbours_less_any_that_has_left_its_site_Å": [1.687, 1.703, 1.719]}, "(0/-1)_above_the_valence_band_eV": [2.298, 2.304, 2.306], "(-1/-4)_above_the_valence_band_eV": [3.109, 3.088, 3.066]}, "biaxial_strain_on_(0 0 1)": {"strain_%": [-2.0, -1.0, 0.0, 1.0, 2.0], "stress_GPa": [-9.11, -4.33, 0.0, 3.88, 7.31], "volume_change_per_unit_strain": 1.39, "band_gap_eV": [7.374, 7.32, 7.238, 7.15, 7.062], "rise_of_the_valence_top_beyond_its_mean_slope_meV": [-2, 1, 0, 5, 11], "charge_0": {"change_in_formation_energy_meV": [140, 90, 0, -127, -287], "mean_distance_from_an_empty_site_of_Si_to_its_neighbours_less_any_that_has_left_its_site_Å": [1.649, 1.661, 1.67, 1.676, 1.68]}, "charge_-1": {"change_in_formation_energy_meV": [158, 97, 0, -136, -301], "mean_distance_from_an_empty_site_of_Si_to_its_neighbours_less_any_that_has_left_its_site_Å": [1.711, 1.728, 1.743, 1.757, 1.77]}, "charge_-4": {"change_in_formation_energy_meV": [-40, -9, 0, -57, -162], "mean_distance_from_an_empty_site_of_Si_to_its_neighbours_less_any_that_has_left_its_site_Å": [1.678, 1.691, 1.703, 1.714, 1.725]}, "(0/-1)_above_the_valence_band_eV": [2.323, 2.31, 2.304, 2.295, 2.29], "(-1/-4)_above_the_valence_band_eV": [3.022, 3.053, 3.088, 3.115, 3.135]}, "uniaxial_stress_along_[1 0 0]_unless_another_is_named": {"strain_%": [-1.0, 0.0, 1.0], "stress_GPa": [-4.05, 0.0, 3.74], "volume_change_per_unit_strain": 0.66, "band_gap_eV": [7.277, 7.238, 7.197], "charge_0": {"direction": ["[0 1 0]", null, "[1 0 0]"], "change_in_formation_energy_meV": [29, 0, -73], "mean_distance_from_an_empty_site_of_Si_to_its_neighbours_less_any_that_has_left_its_site_Å": [1.672, 1.67, 1.679]}, "charge_-1": {"direction": ["[1 0 0]", null, "[0 1 0]"], "change_in_formation_energy_meV": [37, 0, -76], "mean_distance_from_an_empty_site_of_Si_to_its_neighbours_less_any_that_has_left_its_site_Å": [1.736, 1.743, 1.749]}, "charge_-4": {"direction": ["[1 0 0]", null, "[0 1 0]"], "change_in_formation_energy_meV": [-7, 0, -42], "mean_distance_from_an_empty_site_of_Si_to_its_neighbours_less_any_that_has_left_its_site_Å": [1.7, 1.703, 1.712]}, "(0/-1)_above_the_valence_band_eV": [2.312, 2.304, 2.3], "(-1/-4)_above_the_valence_band_eV": [3.073, 3.088, 3.1]}}, "run_times": ["HSE06 relaxation and search for lower states of the perfect supercell, in the DFT code (180 atoms): 38 s on one H200.", "HSE06 relaxation and search for lower states, in the DFT code, 3 runs (179 atoms): 38 to 41 s each on one H200.", "HSE06 relaxations and searches for lower states under strain of the perfect supercell, in the DFT code, 4 runs (180 atoms): 69 to 143 s each on one H200.", "HSE06 relaxations and searches for lower states under strain, in the DFT code, 3 runs (179 atoms): 245 to 284 s each on one H200.", "DD-r²SCAN relaxation and search for lower states of the perfect supercell, in the DFT code (180 atoms): 55 s on one H200.", "DD-r²SCAN relaxation and search for lower states, in the DFT code, 3 runs (179 atoms): 55 to 67 s each on one H200.", "r²SCAN relaxation and search for lower states of the perfect supercell, in the DFT code (180 atoms): 201 s on 16 vCPUs (AMD EPYC).", "r²SCAN relaxation and search for lower states, in the DFT code, 3 runs (179 atoms): 229 to 420 s each on 16 vCPUs (AMD EPYC, Intel Xeon).", "HSEsol relaxation and search for lower states of the perfect supercell, in the DFT code (180 atoms): 69 s on one H100.", "HSEsol relaxation and search for lower states, in the DFT code, 3 runs (179 atoms): 53 to 56 s each on one H200."]}